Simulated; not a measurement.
{"subject": "a clean grain boundary", "material": "C (diamond)", "boundary": "Σ13 (431)[-111] symmetric tilt boundary", "method": "Plane-wave PAW DFT in our DFT code, at 0 K, without vibrations or spin–orbit coupling. The cell is a periodic bicrystal of 116 atoms, with two equivalent boundaries about 10 Å apart. r²SCAN relaxed its atoms (to 0.01 eV/Å, from a shaken start in place of the program's test for saddles) and its third vector, with the other two held at r²SCAN's bulk lattice. The boundary's energy is the bicrystal's excess over the perfect crystal, on the same k-points in the plane. The work of separation is the energy to part one boundary into two faces in 2 times its repeat, so it has no plastic work and no larger reconstruction. The faces are as the cut leaves them, and may keep part of the boundary. They may also be rough, or rebuild within that repeat as they relax. r²SCAN relaxed the faces on a coarser mesh, and their energy is on one as fine as the bicrystal's. Wherever its k-points in the plane aren't the bicrystal's, the work counts from a further single point of the bicrystal on them. The values in HSE06 and PBEsol are single points on r²SCAN's structures, scaled evenly to each method's own bulk volume. The bicrystal's mesh has 13 k-points (9 in HSE06), a Gaussian smearing of 0.01 eV is extrapolated to none, and the smooth cutoff's middle is 450 eV in r²SCAN, 390 eV in HSE06 and 450 eV in PBEsol. The search for lower electronic states was on for these energies.", "search": "Potentials only proposed the structures. 1,104 trials, many with annealing, varied the grains' slide and the boundary's number of atoms, in repeats of up to 2 coincidence cells. Most ran on Tersoff's and Kumagai's potentials for silicon, scaled to this lattice, and the learned potential PET-MAD ranked the best. The first two searches, which were independent, ended on the same energy. r²SCAN relaxed 2 candidates, and this is the lowest that ended soundly, or the simplest within 0.003 J/m² plus 0.7% of it. The cut is the weakest that the potential found in 794 trials, in the boundary's own repeat and a larger one. It tried flat and wavy cuts, and others from annealing which side each atom goes to, on a fitted count of broken bonds.", "lab_check": "Our energies of semiconductors' boundaries have no lab check, as we found no usable measurement in Si or Ge.", "our_tests": "These are of samples from all our crystals. Of 62 boundaries searched again, about three times as long and from other seeds, 4 fell by 3 to 5% in energy and no other by over 1%. In 30, grains 1.7 times as thick changed the energy by 1.3% on average (at most 6.5%), and the excess volume by 0.03 Å (10% of its mean). Relaxing 13 again, with no symmetry and the program's own tolerances and test for saddles, left 12 within 0.5%, while one grain of the other transformed. On six, VASP's r²SCAN was within 3% of our DFT code's in the work of separation, and in the energy within 4%, or 0.003 J/m² for a twin of 0.02.", "doubts": ["Its work of separation is an upper bound, as a larger repeat or a further search may find a weaker cut.", "Some of these results are doubtful; see the notes after them."], "geometry": {"relation": "The upper grain is the lower one turned by 180° about the boundary's normal.", "disorientation_deg": 27.8, "lower_grain's_directions": {"x": "[-111]", "y": "[2-57]"}, "r²SCAN_lattice_constants_A": [3.56, 3.56, 3.56], "in_series": ["symmetric tilt about [-111], at 27.8° (the tilt angle, which is 0° on (110))"]}, "boundary_energy_J_m2": {"r²SCAN": 3.504, "HSE06": 3.564, "PBEsol": 3.359}, "work_of_separation_J_m2": {"r²SCAN": 6.48, "HSE06": 7.2, "PBEsol": 7.17}, "agreement": "The methods agree on the sign of the boundary's energy, and span 6% of r²SCAN's value. The methods agree on the sign of the work of separation, and span 11% of r²SCAN's value.", "r²SCAN_plain_faces": {"about": "r²SCAN relaxed the perfect crystal's slab, 14 Å thick or more and in its smallest repeat, at the flat cut on this plane that the potential found weakest. Where the grains' planes differ, it's the mean of their two slabs. They weren't rebuilt, and here lie well above the faces that the boundary's own cut leaves. The work to those faces is the work of that cleaving less the boundary's energy.", "work_of_cleaving_the_perfect_crystal_J_m2": 11.21, "work_of_separation_to_those_faces_J_m2": 7.71}, "r²SCAN_form": {"about": "A bond joins atoms within 1.93 Å. An atom is disturbed if its nearest shells, of twelve or more atoms, lie, as a root mean square, over a tenth of the shortest bond from their places in either grain. A hole's radius is the distance from its middle to the nearest nucleus. Counts are for one boundary.", "excess_volume_A3_per_A2": 0.08, "repeat_in_coincidence_cells": 1, "repeat's_area_A2": 32.3, "the_boundary's_plane_is": "no mirror or glide plane", "disturbed_atoms_per_nm2": 77.4, "net_bonds_missing_per_nm2": 0.0, "bonds_cut_in_separation_per_nm2": 24.8, "shortest_distances_A": {"bicrystal": {"C–C": 1.46}, "bulk": {"C–C": 1.54}}, "roomiest_hole's_radius_A": {"bicrystal": 1.8, "bulk": 1.54}}, "r²SCAN_sites": {"about": "The 12 most disturbed of the boundary's unlike sites, and then the bulk's.", "columns": ["element", "height_over_the_boundary_A", "in_each_repeat", "bonds", "shortest_bond_A", "mean_bond_A", "voronoi_volume_A3", "bader_charge_e"], "rows": [["C", -0.3, 1, 4, 1.48, 1.54, 5.8, -0.02], ["C", -0.46, 1, 4, 1.48, 1.51, 5.5, -0.02], ["C", -0.57, 1, 4, 1.49, 1.58, 6.1, -0.02], ["C", 0.31, 1, 4, 1.47, 1.49, 5.1, 0.01], ["C", 0.19, 1, 4, 1.49, 1.54, 5.8, -0.02], ["C", 1.01, 1, 4, 1.49, 1.51, 5.7, -0.03], ["C", 0.38, 1, 4, 1.49, 1.61, 6.7, -0.03], ["C", -0.79, 1, 4, 1.47, 1.48, 5.0, 0.02], ["C", -1.0, 1, 4, 1.51, 1.53, 5.6, 0.01], ["C", 0.46, 1, 4, 1.53, 1.55, 5.9, 0.01], ["C", 0.91, 1, 4, 1.48, 1.51, 5.6, 0.02], ["C", 1.17, 1, 4, 1.51, 1.59, 6.4, -0.04], ["C", "bulk", null, 4, 1.54, 1.54, 5.6, 0.0]]}, "band_edges_eV": {"about": "The bicrystal's levels are of its sampled k-points alone, which can miss their extremes by tenths of an eV, and a level within about 0.05 eV of an edge can't be told from it. The grains' edges are the perfect crystal's, aligned by the potentials at the atoms in their middles, and where the grains differ, the edge nearer to midgap is taken, and their offset alone narrows the cell's gap. A level beyond its edge, or a gap wider than the crystal's, comes from that sampling or the thin grains, and means only that no level was found in the gap there.", "r²SCAN": {"gap": 4.34, "the_perfect_crystal's_gap": 4.36, "highest_filled_level_over_the_valence_edge": -0.15, "lowest_empty_level_over_the_conduction_edge": -0.18}, "HSE06": {"gap": 5.36, "the_perfect_crystal's_gap": 5.36, "highest_filled_level_over_the_valence_edge": -0.16, "lowest_empty_level_over_the_conduction_edge": -0.16}, "PBEsol": {"gap": 4.04, "the_perfect_crystal's_gap": 4.04, "highest_filled_level_over_the_valence_edge": -0.14, "lowest_empty_level_over_the_conduction_edge": -0.15}}, "r²SCAN_other_forms": [{"repeat_in_coincidence_cells": 2, "boundary_energy_J_m2": 3.737, "excess_volume_A3_per_A2": 0.08}], "r²SCAN_structure": {"about": "The relaxed bicrystal, in Cartesian Å. One boundary lies at z = 10.21, and the other at about 0.", "cell": [[6.166, 0.0, 0.0], [2.055, 5.24, 0.0], [0.0, 0.0, 20.411]], "atoms": ["C 3.77 2.18 0.19", "C 2.29 2.29 0.31", "C 1.77 3.69 0.38", "C 6.39 3.65 0.46", "C 5.91 5.02 0.91", "C 4.39 5.17 1.01", "C 6.47 1.33 1.17", "C 1.82 1.33 1.38", "C 4.37 2.65 1.54", "C 5.92 2.68 1.55", "C 2.31 4.13 1.83", "C 3.82 4.09 1.88", "C 5.92 0.28 2.19", "C 4.41 0.26 2.24", "C 3.87 1.68 2.62", "C 2.33 1.72 2.69", "C 6.43 3.10 2.95", "C 1.80 3.12 2.96", "C 5.92 4.51 3.29", "C 4.37 4.51 3.30", "C 0.27 0.69 3.64", "C 1.81 0.68 3.69", "C 4.39 2.09 4.00", "C 5.92 2.09 4.00", "C 3.86 3.51 4.34", "C 2.32 3.52 4.35", "C 6.43 4.91 4.68", "C 7.98 4.92 4.70", "C 3.87 1.08 5.04", "C 2.32 1.08 5.08", "C 6.44 2.49 5.40", "C 1.80 2.50 5.41", "C 5.92 3.91 5.73", "C 4.38 3.91 5.74", "C 0.27 0.08 6.11", "C 1.81 0.08 6.12", "C 4.38 1.48 6.43", "C 5.92 1.48 6.46", "C 3.86 2.89 6.76", "C 2.32 2.91 6.82", "C 6.44 4.32 7.11", "C 1.80 4.33 7.17", "C 3.87 0.50 7.48", "C 2.33 0.48 7.54", "C 6.44 1.89 7.88", "C 1.81 1.89 7.91", "C 4.36 3.28 8.11", "C 5.93 3.30 8.11", "C 3.83 4.67 8.54", "C 2.33 4.75 8.62", "C 4.38 0.92 8.88", "C 5.93 0.92 9.00", "C 3.87 2.33 9.20", "C 2.35 2.32 9.34", "C 6.50 3.74 9.42", "C 1.81 3.75 9.63", "C 5.92 5.07 9.74", "C 4.43 4.60 9.91", "C 4.45 3.06 10.39", "C 5.93 2.95 10.51", "C 6.45 1.55 10.58", "C 1.83 1.59 10.67", "C 2.31 0.22 11.12", "C 3.83 0.07 11.21", "C 1.75 3.91 11.38", "C 6.40 3.91 11.59", "C 3.85 2.59 11.75", "C 2.30 2.56 11.76", "C 5.91 1.11 12.04", "C 4.40 1.15 12.08", "C 2.30 4.96 12.40", "C 3.81 4.98 12.45", "C 4.35 3.56 12.82", "C 5.89 3.52 12.90", "C 1.79 2.14 13.16", "C 6.42 2.12 13.16", "C 2.30 0.73 13.50", "C 3.85 0.73 13.50", "C 7.95 4.55 13.84", "C 6.41 4.56 13.89", "C 3.84 3.15 14.21", "C 2.30 3.15 14.21", "C 4.36 1.73 14.55", "C 5.90 1.72 14.56", "C 1.79 0.33 14.89", "C 0.25 0.32 14.90", "C 4.35 4.16 15.25", "C 5.90 4.16 15.28", "C 1.78 2.75 15.61", "C 6.42 2.74 15.62", "C 2.30 1.33 15.93", "C 3.84 1.33 15.94", "C 7.95 5.16 16.31", "C 6.41 5.16 16.33", "C 3.84 3.76 16.63", "C 2.30 3.76 16.67", "C 4.36 2.35 16.96", "C 5.90 2.33 17.03", "C 1.78 0.92 17.31", "C 6.42 0.91 17.37", "C 4.35 4.74 17.68", "C 5.89 4.76 17.74", "C 1.78 3.35 18.08", "C 6.41 3.35 18.11", "C 3.86 1.96 18.31", "C 2.29 1.94 18.32", "C 4.39 0.57 18.75", "C 5.89 0.49 18.82", "C 3.84 4.32 19.08", "C 2.29 4.32 19.21", "C 4.35 2.91 19.41", "C 5.87 2.92 19.54", "C 1.72 1.50 19.62", "C 6.41 1.49 19.84", "C 2.30 0.17 19.95", "C 3.79 0.64 20.11"]}, "notes_on_the_results": {"doubts": ["The boundaries' dipoles leave a field in the grains, of about 0.1 V across one, which shifts this cell's levels.", "In r²SCAN, HSE06 and PBEsol the cleaved cell is spin-polarised."]}, "run_times": ["search for the boundary's low forms, on Tersoff's potential for silicon (in LAMMPS) and the learned potential PET-MAD: 612 s on 16 vCPUs (Intel Xeon).", "search for the boundary's low forms, on Kumagai's potential for silicon (in LAMMPS) and the learned potential PET-MAD: 823 s on 16 vCPUs (Intel Xeon).", "r²SCAN relaxation of the bulk, in our DFT code (2 atoms): 4 s on 16 vCPUs (AMD EPYC).", "r²SCAN relaxation of one form of the boundary, with single points of it and of the perfect crystal, in our DFT code (116 atoms): 74 s on 16 vCPUs (Intel Xeon).", "r²SCAN relaxation of one form of the boundary, with single points of it and of the perfect crystal, in our DFT code (232 atoms): 37 s on 32 vCPUs (AMD EPYC).", "r²SCAN single points of the bicrystal and the perfect crystal, in our DFT code (116 atoms): 471 s on 16 vCPUs (Intel Xeon).", "search for the weakest cut, on the learned potential PET-MAD, 2 runs (116 to 232 atoms): 114 to 279 s each on 16 vCPUs (AMD EPYC, Intel Xeon).", "r²SCAN relaxation and single point of the cleaved cell, in our DFT code, 3 runs (82 to 116 atoms): 952 to 1,651 s each on 16 vCPUs (AMD EPYC, Intel Xeon).", "search for the weakest cut, by annealing on broken bonds and then on the learned potential PET-MAD, 2 runs (116 to 232 atoms): 234 to 336 s each on 16 vCPUs (AMD EPYC, Intel Xeon).", "r²SCAN relaxation and single point of the cleaved cell, in our DFT code (232 atoms): 86 s on one H100.", "r²SCAN single point of the bicrystal, on the k-points of its wider cleaved cell, in our DFT code (116 atoms): 9 s on one H100.", "HSE06 relaxation of the bulk, in our DFT code (2 atoms): 16 s on 16 vCPUs (AMD EPYC).", "HSE06 single points of the bicrystal and the perfect crystal, in our DFT code (116 atoms): 24 s on one H100.", "HSE06 single point of the cleaved cell, in our DFT code (232 atoms): 75 s on one H100.", "HSE06 single point of the bicrystal, on the k-points of its wider cleaved cell, in our DFT code (116 atoms): 21 s on one H100.", "PBEsol relaxation of the bulk, in our DFT code (2 atoms): 5 s on 16 vCPUs (AMD EPYC).", "PBEsol single points of the bicrystal and the perfect crystal, in our DFT code (116 atoms): 110 s on 16 vCPUs (Intel Xeon).", "PBEsol single point of the cleaved cell, in our DFT code (232 atoms): 33 s on one H100.", "PBEsol single point of the bicrystal, on the k-points of its wider cleaved cell, in our DFT code (116 atoms): 12 s on one H100.", "r²SCAN single points of the bicrystal and the perfect crystal, in our DFT code (232 atoms): 52 s on 32 vCPUs (AMD EPYC).", "search for the perfect crystal's weakest flat cut, on the learned potential PET-MAD (82 atoms): 43 s on 8 vCPUs (AMD EPYC)."]}